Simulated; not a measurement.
{"formula": "SrPd2Bi", "space_group": "Pna2_1", "property": "Bader charges", "method": {"name": "r²SCAN, with Bader's analysis of the density", "program": "our DFT code", "known_error": "In our tests on over 100 crystals, our DFT code's and VASP's mean charges of an element differed by 0.01 e in the median, and by about 0.3 e at most, in perchlorates, where our DFT code's match a calculation with all the electrons."}, "notes": ["A Bader charge is not an oxidation state: in a salt it's usually smaller, and in an alloy it also counts how the atoms share the space.", "Our own script averages the atoms' charges, and gives any maximum of the density on a bond between two like atoms of a non-metal or metalloid to those atoms.", "Electrons between the atoms, as in an electride, count as an atom's unless the density has a maximum there.", "The values leave out spin–orbit coupling."], "caution": "The crystal's structure or ground state is in some doubt; see the notes after the results.", "values": {"mean_charges_e": {"Sr": 1.4, "Pd": -0.64, "Bi": -0.13}, "mean_basin_volumes_Å3": {"Sr": 19.6, "Pd": 23.5, "Bi": 27.8}}, "structure": {"cell": {"a": 7.822, "b": 6.532, "c": 7.378}, "sites": [["Sr", "4a", -0.0101, 0.1506, 0], ["Pd", "4a", 0.1435, 0.6419, 0.1401], ["Pd", "4a", 0.1806, 0.5155, 0.7588], ["Bi", "4a", 0.1439, 0.3491, 0.411]], "relaxed_in": "r²SCAN", "starting_structure": "a guess, made by putting other elements into another crystal's structure, and relaxing or resizing it with learned potentials"}, "ground_state": {"method": "r²SCAN", "program": "our DFT code", "energy_above_hull_meV_per_atom": 0, "magnetic_order": "none"}, "notes_on_the_results": {"notes": ["The remaining notes are on the crystal's structure and ground state.", "Learned potentials relaxed some other structures of this formula and put them higher, and DFT didn't calculate them, so one may still be lower."]}, "run_times": {"this_property": ["Our DFT code, r²SCAN single point with Bader charges (16 atoms, 240 k-points): 55 s on 16 vCPUs (Intel Xeon)."]}}